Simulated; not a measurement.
{"formula": "La2Pd8Sb", "space_group": "Amm2", "property": "Bader charges", "method": {"name": "r²SCAN, with Bader's analysis of the density", "program": "our DFT code", "known_error": "In our tests on over 100 crystals, our DFT code's and VASP's mean charges of an element differed by 0.01 e in the median, and by about 0.3 e at most, in perchlorates, where our DFT code's match a calculation with all the electrons."}, "notes": ["Sites are numbered by element in the order of the structure's list, and are given only where an element's atoms differ by 0.05 e or more.", "A Bader charge is not an oxidation state: in a salt it's usually smaller, and in an alloy it also counts how the atoms share the space.", "Our own script averages the atoms' charges, and gives any maximum of the density on a bond between two like atoms of a non-metal or metalloid to those atoms.", "Electrons between the atoms, as in an electride, count as an atom's unless the density has a maximum there.", "The values leave out spin–orbit coupling."], "values": {"mean_charges_e": {"La": 1.68, "Pd": -0.45, "Sb": 0.21}, "charges_of_unlike_sites_e": {"Pd1": -0.43, "Pd2": -0.64, "Pd3": -0.43, "Pd4": -0.43, "Pd5": -0.4}, "mean_basin_volumes_Å3": {"La": 21.8, "Pd": 19.0, "Sb": 22.2}}, "structure": {"cell": {"a": 4.406, "b": 18.058, "c": 5.478}, "sites": [["La", "4d", 0, 0.1318, 0], ["Pd", "2a", 0, 0, 0.4515], ["Pd", "2b", 0.5, 0, 0.1545], ["Pd", "4d", 0, 0.2048, 0.4907], ["Pd", "4e", 0.5, 0.12, 0.4616], ["Pd", "4e", 0.5, 0.2454, 0.7448], ["Sb", "2b", 0.5, 0, 0.7018]], "relaxed_in": "r²SCAN", "starting_structure": "a guess, made by putting other elements into a known structure and scaling its cell"}, "ground_state": {"method": "r²SCAN", "program": "our DFT code", "energy_above_hull_meV_per_atom": 37, "magnetic_order": "none"}, "run_times": {"this_property": ["Our DFT code, r²SCAN single point with Bader charges (11 atoms, 384 k-points): 1.9 min on 4 vCPUs (Intel Xeon)."]}}